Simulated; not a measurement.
{"material": "Pca2₁ HfO₂(110) on P3₁21 GaAsO₄(01-12)", "family": "junctions of semiconductors and insulators", "design": {"substrate": "GaAsO4", "film": "HfO2 Pca2_1", "fit": 1}, "method": "One abrupt interface between two stoichiometric slabs in vacuum, at 0 K, with the film strained to the substrate. Indices are on the axes of each space group's standard setting. Each crystal was relaxed beforehand in r²SCAN+rVV10 in VASP. The learned potential PET-MAD ranked its faces and endings, and with D3 chose the arrangement, and but for magnetic metals and some other magnets set the film's thinning and inner displacements and each slab's far face, which DFT holds as they are. r²SCAN+rVV10 in our DFT code (PAW, 480 eV, dipole correction) relaxed up to 6 Å on each side of the interface, and the same atoms of each slab alone, for up to three pairs of endings. The values are those of the pair with the highest work of separation less the cost of its two cuts, which is the potential's less what the bare slabs gain in DFT. Band edges are those of the unstrained bulk crystals in HSE06, plus any spin–orbit shift from r²SCAN in VASP, lined up by the atoms' potentials in each slab's middle, and followed to the interface along any field there.", "check_against_measurements": {"summary": "The valence offsets were compared with published measurements on 103 pairs, whatever face was measured, and the conduction offsets on 40, many of them derived from measured gaps. They were 0.91 and 0.93 eV off (root mean square). Half of the valence offsets were within 0.38 eV, but 19 missed by over 1 eV, and the worst by 3.9 eV. Sorted afterwards, those with a face that is said to be made neutral by a partly filled plane, or with a warning of a field, did no better than predicting no change, and those with a gap of over 6 eV were about 1.2 eV off. The work and the dipole are unchecked. About a fifth of the library was added after this comparison: most of its magnets, ordered alloys and semimetals, every crystal of over 24 atoms, and those with Pr, Nd or a noble gas.", "properties": {"valence offset": {"bar": "missed, with a mean error in a change of 0.92 eV, against a bar of 0.35 and 1.76 for predicting no change", "least_change_taken_as_resolved": "0.95 eV"}, "conduction offset": {"bar": "missed, with a mean error in a change of 0.70 eV, against a bar of 0.35 and 1.42 for predicting no change", "least_change_taken_as_resolved": "0.95 eV"}}}, "warnings": ["Nothing tests how far the two crystals would react in time, or whether this interface could be grown. Other faces, endings or oxygen contents can give very different values."], "caution": "Some of these results are doubtful; see the notes after them.", "substrate": {"formula": "GaAsO4", "space_group": "P3_121", "lattice_lengths_A": [4.926, 4.926, 11.423], "face": "(01-12)", "cells_in_the_ending": 1, "outer_planes_before_relaxing": "O, O at 0.7 Å, GaAsO₂ at 1.5 Å, GaAsO₄ at 2.0 Å", "on_the_relaxed_bare_face": "each element's outermost atom lies at a depth of 0.0 Å for O, 1.2 Å for As and 1.5 Å for Ga", "hse06_gap_eV": 5.31, "r2scan_rvv10_gap_without_spin_orbit_coupling_eV": 4.0, "spin_orbit_coupling_included": true, "bare_ionisation_energy_eV": 10.47, "bare_electron_affinity_eV": 5.16}, "film": {"formula": "HfO2", "space_group": "Pca2_1", "lattice_lengths_A": [5.223, 5.015, 5.037], "face": "(110)", "cells_in_the_ending": 1, "outer_planes_before_relaxing": "O, Hf₂O at 0.6 Å, O₂ at 0.9 Å, HfO₃ at 2.4 Å", "on_the_relaxed_bare_face": "each element's outermost atom lies at a depth of 0.0 Å for O and 0.8 Å for Hf", "note": "The lattice lengths are the unstrained crystal's, and the bare levels the strained film's.", "hse06_gap_eV": 6.04, "r2scan_rvv10_gap_without_spin_orbit_coupling_eV": 4.95, "spin_orbit_coupling_included": true, "bare_ionisation_energy_eV": 7.14, "bare_electron_affinity_eV": 1.1}, "fit": "2 cells of HfO₂(110) on 1 of GaAsO₄(01-12), with [001] along [2-1-10], in 70.2 Å² and 228 atoms; the film is strained by −1.5% and −2.2% in the plane and +1.5% along its normal", "values": {"valence_offset_eV": 1.66, "conduction_offset_eV": 2.39, "work_of_separation_J_per_m2": 1.59, "shortest_distance_across_A": 1.76, "interface_dipole_eV": -1.66, "alignment": "staggered (type II), with the lower conduction edge in GaAsO₄ and the higher valence edge in HfO₂"}, "standard_errors": {}, "definitions": {"valence_offset_eV": "The film's valence edge less the substrate's.", "conduction_offset_eV": "The film's conduction edge less the substrate's.", "work_of_separation_J_per_m2": "The energy to part the interface into two relaxed slabs, with the film still strained.", "shortest_distance_across_A": "The shortest distance between an atom of the substrate and one of the film.", "interface_dipole_eV": "How far joining raises the film's levels against the substrate's, from where a common vacuum level puts them."}, "search": ["the learned potential PET-MAD, with D3's dispersion, relaxed 64 placings of 2 pairs of endings, and has a work of separation of 1.61 J/m² for this one", "GaAsO₄ ends, before relaxing and in one cell of its face, in O, O at 0.7 Å, GaAsO₂ at 1.5 Å, GaAsO₄ at 2.0 Å", "HfO₂ ends, before relaxing and in one cell of its face, in O, Hf₂O at 0.6 Å, O₂ at 0.9 Å, HfO₃ at 2.4 Å"], "other_endings": ["in the same DFT with HfO₂ ending in HfO₃, Hf at 0.4 Å, O at 0.9 Å, O at 1.3 Å, which ranks 0.12 J/m² behind: valence offset +1.60 eV, conduction offset +2.33 eV, dipole −1.88 eV and work of separation 1.47 J/m², with a bare ionisation energy of 6.99 eV for HfO₂ and O–Ga nearest across (its joined cell's furthest atom, of O, moved 1.54 Å; less sure, for a rearranged joined cell and a rearranged bare slab)"], "bonding": "shortest distance across 1.76 Å (O–Ga, the film's atom first); contacts within 1.17 times their covalent radii and 0.7 Å of both atoms' shortest: O–Ga 2.8 per nm² at 1.76–1.81 Å, Hf–O 7.1 per nm² at 2.12–2.64 Å", "structure": {"cell_A": [[4.926, 0.0, 0.0], [0.0, 14.257, 0.0], [0.0, 0.0, 51.84]], "symbols": "O O O O Ga As O O Ga As O O As Ga O O O O O O O O Ga As O O Ga As O O As Ga O O O O O O O O Ga As O O Ga As O O As Ga O O O O O O O O Ga As O O Ga As O O As Ga O O O O O O O O Ga As O O Ga As O O As Ga O O O O O O O O Ga As O O Ga As O O As Ga O O O O O Hf Hf O O O O O O Hf Hf O O Hf Hf O O O O O O Hf Hf O O Hf Hf O O O O O O Hf Hf O O Hf Hf O O O O O O Hf Hf O O Hf Hf O O O O O O Hf Hf O O Hf Hf O O O O O O Hf Hf O O Hf Hf O O O O O O Hf Hf O O Hf Hf O O O O O O Hf Hf O O Hf Hf O O O O O O Hf Hf O O Hf Hf O O O O O O Hf Hf O", "substrate_atoms": 108, "positions_from_the_learned_potential_A": [[4.35, 3.03, 6.75], [3.5, 9.54, 6.55], [4.26, 0.21, 7.29], [1.82, 7.43, 7.25], [1.28, 11.44, 8.57], [3.61, 4.11, 7.86], [4.35, 5.61, 7.89], [2.09, 12.9, 7.86], [4.75, 1.78, 8.1], [2.76, 8.75, 7.74], [1.97, 4.44, 7.73], [4.47, 11.76, 8.18], [3.69, 13.23, 8.27], [1.18, 6.07, 8.21], [1.65, 9.73, 8.68], [3.79, 2.99, 9.17], [3.76, 8.21, 9.05], [1.17, 1.3, 9.27], [3.82, 13.8, 9.86], [1.32, 6.55, 9.99], [1.69, 11.88, 10.59], [4.2, 4.92, 10.74], [3.58, 8.74, 10.76], [1.05, 1.7, 10.94], [1.8, 3.17, 11.23], [4.44, 10.4, 11.1], [2.76, 13.33, 11.26], [0.29, 6.14, 11.26], [4.41, 1.82, 11.52], [1.92, 9.17, 11.44], [1.09, 10.6, 11.62], [3.56, 3.47, 11.63], [4.23, 7.39, 11.82], [1.71, 0.42, 11.84], [1.29, 5.69, 12.53], [3.79, 12.87, 12.68], [1.33, 11.1, 13.22], [3.75, 4.02, 13.38], [4.17, 9.29, 14.07], [1.77, 2.32, 14.08], [1.1, 6.25, 14.27], [3.55, 13.37, 14.28], [4.29, 0.61, 14.54], [1.93, 7.86, 14.61], [0.26, 10.71, 14.66], [2.74, 3.58, 14.66], [1.93, 13.56, 14.71], [4.29, 6.55, 14.78], [3.55, 8.05, 15.04], [1.1, 0.92, 15.05], [1.77, 4.84, 15.24], [4.17, 12.13, 15.25], [3.75, 3.14, 15.94], [1.33, 10.32, 16.1], [3.79, 8.55, 16.64], [1.29, 1.47, 16.8], [1.71, 6.74, 17.48], [4.23, 14.02, 17.5], [3.56, 3.69, 17.69], [1.09, 10.81, 17.7], [1.83, 12.32, 17.95], [4.39, 5.3, 18.03], [2.73, 8.16, 18.08], [0.28, 1.03, 18.08], [4.39, 11.01, 18.13], [1.83, 3.99, 18.2], [1.09, 5.5, 18.45], [3.56, 12.62, 18.47], [4.23, 2.29, 18.66], [1.71, 9.57, 18.67], [1.29, 0.58, 19.36], [3.79, 7.76, 19.52], [1.33, 6.0, 20.06], [3.75, 13.17, 20.21], [4.17, 4.19, 20.9], [1.77, 11.47, 20.92], [1.08, 1.14, 21.09], [3.53, 8.27, 21.1], [4.27, 9.76, 21.39], [1.93, 2.74, 21.36], [0.22, 5.63, 21.46], [2.76, 12.74, 21.49], [1.91, 8.46, 21.5], [4.32, 1.47, 21.71], [3.52, 2.96, 21.85], [1.09, 10.06, 21.85], [1.81, 14.01, 22.05], [4.1, 7.01, 22.06], [3.91, 12.33, 22.68], [0.92, 5.12, 23.07], [3.53, 3.47, 23.45], [1.34, 10.48, 23.66], [1.47, 1.52, 24.7], [4.31, 8.72, 24.15], [3.78, 12.63, 24.47], [1.0, 5.66, 24.65], [1.81, 7.15, 24.63], [4.72, 13.8, 25.67], [2.66, 2.95, 24.97], [0.33, 9.93, 24.88], [4.46, 6.02, 25.51], [2.01, 13.04, 24.58], [1.45, 0.06, 25.52], [3.42, 7.63, 25.3], [4.08, 11.08, 25.39], [1.73, 4.46, 25.53], [0.96, 9.59, 26.37], [2.34, 0.01, 26.93], [1.35, 5.43, 45.29], [1.76, 7.27, 44.49], [1.56, 3.68, 44.34], [2.83, 9.19, 44.41], [3.56, 6.55, 44.2], [0.41, 9.13, 44.36], [2.86, 4.11, 42.84], [1.07, 6.78, 42.75], [0.38, 4.15, 42.73], [4.09, 9.46, 42.73], [4.07, 5.85, 42.42], [3.47, 7.77, 41.84], [0.99, 9.19, 41.55], [1.63, 3.95, 40.93], [1.64, 7.44, 40.79], [2.86, 5.64, 40.66], [3.46, 10.11, 40.62], [0.39, 5.74, 40.58], [2.85, 7.79, 39.13], [0.99, 10.55, 39.1], [0.4, 7.88, 39.04], [4.09, 6.1, 38.89], [4.08, 9.54, 38.76], [3.43, 4.32, 38.21], [0.97, 5.78, 37.82], [1.62, 7.69, 37.27], [1.63, 4.01, 37.14], [2.86, 9.35, 36.99], [3.45, 6.68, 36.94], [0.39, 9.45, 36.9], [2.85, 4.37, 35.46], [0.99, 7.13, 35.43], [0.4, 4.46, 35.37], [4.09, 9.81, 35.22], [4.08, 6.12, 35.09], [3.43, 8.03, 34.54], [0.97, 9.49, 34.15], [1.62, 4.27, 33.6], [1.63, 7.72, 33.47], [2.86, 5.93, 33.32], [3.45, 10.39, 33.26], [0.39, 6.03, 33.23], [2.88, 8.08, 31.8], [1.02, 3.7, 31.81], [0.43, 8.19, 31.68], [4.12, 6.39, 31.56], [4.11, 9.84, 31.4], [3.48, 4.6, 30.89], [1.02, 6.05, 30.53], [1.67, 7.96, 29.89], [1.73, 4.34, 29.75], [2.94, 9.6, 29.59], [3.52, 6.97, 29.6], [0.46, 9.75, 29.47], [3.01, 4.64, 28.16], [1.06, 7.29, 28.16], [0.51, 4.58, 28.06], [4.2, 10.07, 27.84], [4.31, 6.3, 27.89], [3.59, 8.17, 27.02], [1.35, 12.56, 45.29], [1.76, 0.15, 44.49], [1.56, 10.81, 44.34], [2.83, 2.06, 44.41], [3.56, 13.67, 44.2], [0.41, 2.0, 44.36], [2.86, 11.24, 42.84], [1.07, 13.91, 42.75], [0.38, 11.28, 42.73], [4.09, 2.33, 42.73], [4.07, 12.98, 42.42], [3.47, 0.64, 41.84], [0.99, 2.06, 41.55], [1.63, 11.08, 40.93], [1.64, 0.32, 40.79], [2.86, 12.77, 40.66], [3.46, 2.98, 40.62], [0.39, 12.87, 40.58], [2.85, 0.66, 39.13], [0.99, 3.42, 39.1], [0.4, 0.75, 39.04], [4.09, 13.23, 38.89], [4.08, 2.41, 38.76], [3.43, 11.45, 38.21], [0.97, 12.91, 37.82], [1.62, 0.56, 37.27], [1.63, 11.13, 37.14], [2.86, 2.22, 36.99], [3.45, 13.81, 36.94], [0.39, 2.32, 36.9], [2.85, 11.5, 35.46], [0.99, 0.0, 35.43], [0.4, 11.59, 35.37], [4.09, 2.68, 35.22], [4.08, 13.25, 35.09], [3.43, 0.9, 34.54], [0.97, 2.36, 34.15], [1.62, 11.4, 33.6], [1.63, 0.59, 33.47], [2.86, 13.06, 33.32], [3.45, 3.26, 33.26], [0.39, 13.16, 33.23], [2.81, 0.92, 31.76], [0.97, 10.88, 31.73], [0.36, 1.0, 31.69], [4.03, 13.49, 31.55], [4.09, 2.71, 31.44], [3.37, 11.71, 30.9], [0.72, 13.2, 30.28], [1.47, 0.86, 29.89], [1.69, 11.47, 29.65], [2.9, 2.4, 29.59], [3.08, 13.86, 29.56], [0.46, 2.72, 29.73], [2.88, 11.58, 27.96], [0.19, 0.83, 28.22], [0.38, 11.87, 28.02], [4.19, 2.98, 28.04], [4.03, 13.42, 27.86], [3.84, 2.5, 26.2]], "relaxed_positions_A": [[4.35, 3.03, 6.75], [3.5, 9.54, 6.55], [4.26, 0.21, 7.29], [1.82, 7.43, 7.25], [1.28, 11.44, 8.57], [3.61, 4.11, 7.86], [4.35, 5.61, 7.89], [2.09, 12.9, 7.86], [4.75, 1.78, 8.1], [2.76, 8.75, 7.74], [1.97, 4.44, 7.73], [4.47, 11.76, 8.18], [3.69, 13.23, 8.27], [1.18, 6.07, 8.21], [1.65, 9.73, 8.68], [3.79, 2.99, 9.17], [3.76, 8.21, 9.05], [1.17, 1.3, 9.27], [3.82, 13.8, 9.86], [1.32, 6.55, 9.99], [1.69, 11.88, 10.59], [4.2, 4.92, 10.74], [3.58, 8.74, 10.76], [1.05, 1.7, 10.94], [1.8, 3.17, 11.23], [4.44, 10.4, 11.1], [2.76, 13.33, 11.26], [0.29, 6.14, 11.26], [4.41, 1.82, 11.52], [1.92, 9.17, 11.44], [1.09, 10.6, 11.62], [3.56, 3.47, 11.63], [4.23, 7.39, 11.82], [1.71, 0.42, 11.84], [1.29, 5.69, 12.53], [3.79, 12.87, 12.68], [1.33, 11.1, 13.22], [3.75, 4.02, 13.38], [4.17, 9.29, 14.07], [1.77, 2.32, 14.08], [1.1, 6.25, 14.27], [3.55, 13.37, 14.28], [4.29, 0.61, 14.54], [1.93, 7.86, 14.61], [0.26, 10.71, 14.66], [2.74, 3.58, 14.66], [1.93, 13.56, 14.71], [4.29, 6.55, 14.78], [3.55, 8.05, 15.04], [1.1, 0.92, 15.05], [1.77, 4.84, 15.24], [4.17, 12.13, 15.25], [3.75, 3.14, 15.94], [1.33, 10.32, 16.1], [3.79, 8.55, 16.64], [1.29, 1.47, 16.8], [1.71, 6.74, 17.48], [4.23, 14.02, 17.5], [3.56, 3.69, 17.69], [1.09, 10.81, 17.7], [1.83, 12.32, 17.95], [4.39, 5.3, 18.03], [2.73, 8.16, 18.08], [0.28, 1.03, 18.08], [4.39, 11.01, 18.13], [1.83, 3.99, 18.2], [1.09, 5.5, 18.45], [3.56, 12.62, 18.47], [4.23, 2.29, 18.66], [1.71, 9.57, 18.67], [1.29, 0.58, 19.36], [3.79, 7.76, 19.52], [1.33, 6.0, 20.06], [3.75, 13.17, 20.21], [4.17, 4.19, 20.9], [1.77, 11.47, 20.92], [1.08, 1.13, 21.1], [3.53, 8.27, 21.11], [4.28, 9.76, 21.36], [1.93, 2.73, 21.33], [0.22, 5.62, 21.48], [2.76, 12.73, 21.5], [1.91, 8.47, 21.5], [4.31, 1.47, 21.69], [3.52, 2.96, 21.85], [1.08, 10.07, 21.87], [1.81, 14.0, 22.04], [4.09, 7.0, 22.05], [3.91, 12.33, 22.69], [0.97, 5.11, 23.06], [3.54, 3.45, 23.45], [1.35, 10.48, 23.66], [1.48, 1.5, 24.7], [4.32, 8.72, 24.13], [3.78, 12.62, 24.49], [1.01, 5.65, 24.64], [1.82, 7.14, 24.62], [4.73, 13.78, 25.67], [2.67, 2.93, 24.99], [0.33, 9.92, 24.89], [4.46, 6.01, 25.47], [2.02, 13.04, 24.58], [1.46, 0.05, 25.54], [3.43, 7.62, 25.27], [4.07, 11.06, 25.39], [1.73, 4.44, 25.52], [0.99, 9.58, 26.37], [2.36, -0.0, 26.93], [1.34, 5.44, 45.28], [1.75, 7.29, 44.48], [1.55, 3.69, 44.33], [2.82, 9.2, 44.4], [3.55, 6.56, 44.19], [0.4, 9.14, 44.35], [2.85, 4.12, 42.83], [1.06, 6.79, 42.74], [0.37, 4.16, 42.71], [4.08, 9.47, 42.72], [4.06, 5.87, 42.41], [3.46, 7.78, 41.83], [0.98, 9.2, 41.54], [1.62, 3.96, 40.92], [1.63, 7.46, 40.77], [2.85, 5.65, 40.65], [3.45, 10.12, 40.61], [0.38, 5.76, 40.57], [2.84, 7.8, 39.12], [0.98, 10.56, 39.09], [0.39, 7.89, 39.03], [4.08, 6.11, 38.88], [4.07, 9.55, 38.75], [3.42, 4.33, 38.2], [0.96, 5.79, 37.81], [1.61, 7.7, 37.26], [1.62, 4.02, 37.13], [2.85, 9.36, 36.98], [3.44, 6.69, 36.92], [0.38, 9.46, 36.89], [2.84, 4.38, 35.45], [0.98, 7.14, 35.42], [0.39, 4.47, 35.36], [4.08, 9.82, 35.21], [4.07, 6.13, 35.08], [3.42, 8.04, 34.53], [0.96, 9.5, 34.14], [1.61, 4.28, 33.59], [1.62, 7.73, 33.46], [2.85, 5.94, 33.31], [3.44, 10.4, 33.25], [0.38, 6.04, 33.22], [2.86, 8.09, 31.79], [1.02, 3.7, 31.8], [0.41, 8.2, 31.67], [4.11, 6.4, 31.56], [4.09, 9.85, 31.4], [3.49, 4.61, 30.87], [1.02, 6.07, 30.54], [1.66, 7.97, 29.89], [1.72, 4.36, 29.75], [2.93, 9.61, 29.58], [3.53, 6.99, 29.6], [0.45, 9.75, 29.46], [3.0, 4.66, 28.15], [1.06, 7.28, 28.15], [0.51, 4.6, 28.05], [4.18, 10.08, 27.84], [4.3, 6.32, 27.9], [3.6, 8.17, 26.99], [1.34, 12.57, 45.28], [1.75, 0.16, 44.48], [1.55, 10.82, 44.33], [2.82, 2.07, 44.4], [3.55, 13.69, 44.19], [0.4, 2.01, 44.35], [2.85, 11.25, 42.83], [1.06, 13.92, 42.74], [0.37, 11.29, 42.71], [4.08, 2.35, 42.72], [4.06, 13.0, 42.41], [3.46, 0.65, 41.83], [0.98, 2.07, 41.54], [1.62, 11.09, 40.92], [1.63, 0.33, 40.77], [2.85, 12.78, 40.65], [3.45, 2.99, 40.61], [0.38, 12.89, 40.57], [2.84, 0.67, 39.12], [0.98, 3.43, 39.09], [0.39, 0.77, 39.03], [4.08, 13.24, 38.88], [4.07, 2.42, 38.75], [3.42, 11.46, 38.2], [0.96, 12.92, 37.81], [1.61, 0.57, 37.26], [1.62, 11.15, 37.13], [2.85, 2.23, 36.98], [3.44, 13.82, 36.92], [0.38, 2.33, 36.89], [2.84, 11.51, 35.45], [0.98, 0.01, 35.42], [0.39, 11.6, 35.36], [4.08, 2.69, 35.21], [4.07, 13.26, 35.08], [3.42, 0.92, 34.53], [0.96, 2.38, 34.14], [1.61, 11.41, 33.59], [1.62, 0.6, 33.46], [2.85, 13.07, 33.31], [3.44, 3.28, 33.25], [0.38, 13.17, 33.22], [2.8, 0.94, 31.75], [0.97, 10.89, 31.7], [0.35, 1.01, 31.67], [4.02, 13.5, 31.55], [4.08, 2.72, 31.44], [3.37, 11.73, 30.87], [0.7, 13.22, 30.24], [1.46, 0.88, 29.88], [1.67, 11.47, 29.65], [2.89, 2.42, 29.58], [3.08, 13.9, 29.56], [0.45, 2.73, 29.72], [2.89, 11.59, 27.96], [0.21, 0.84, 28.18], [0.39, 11.86, 28.0], [4.19, 3.0, 28.04], [4.05, 13.42, 27.9], [3.86, 2.49, 26.2]], "largest_force_eV_per_A": 0.058}, "notes_on_the_results": {"warnings": ["The joined cell has rearranged, moving an atom of O in GaAsO₄ by 1.4 Å and an atom of O in HfO₂ by 1.7 Å, and another search could end elsewhere.", "The crystals have begun to react or mix, and the values include that. These atoms have lost at least half of their shortest bonds to their own crystal, and are bonded to the other: 1 O of HfO₂ (from Hf to Ga).", "Alone, the slab of GaAsO₄ has rearranged, moving an atom of O by 1.3 Å. Its bare levels are that slab's, and the work is measured against it."]}, "run_times": ["structure search with the learned potential PET-MAD and D3 (228 atoms): 1,007 s on 16 vCPUs (AMD EPYC).", "r²SCAN+rVV10 potentials and edges of a bulk crystal in our DFT code, 2 runs (12 to 18 atoms): 10 to 16 s each on 16 vCPUs (AMD EPYC, Intel Xeon).", "HSE06 band edges of a bulk crystal in our DFT code, 2 runs (12 to 18 atoms): 11 to 16 s each on 16 vCPUs (AMD EPYC).", "r²SCAN+rVV10 relaxation of a slab in our DFT code, 5 runs (108 to 228 atoms): 126 to 1,787 s each on 16 vCPUs (AMD EPYC, Intel Xeon).", "r²SCAN+rVV10 single point of a slab in our DFT code, 5 runs (108 to 228 atoms): 40 to 372 s each on 16 vCPUs (AMD EPYC, Intel Xeon)."]}